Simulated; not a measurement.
{"series": "The (100) films of Ag (fcc)", "what_changes": "the thickness", "about": "These values are gathered from the members' own records, and the series may have further members that aren't given here. A pair of members is compared in the methods that have both. The methods disagree on it if two put it in opposite orders, each by more than any stated margin, and it's otherwise too close to tell if one is within that margin. Signs are counted likewise. A percentage is null where the mean size is within the margin. Agreement between methods doesn't show that they're right.", "quantities": [{"quantity": "the ballistic conductance per area along [011], in 1/(fΩ m²)", "methods_and_checks": ["Plane-wave DFT in VASP, for perfect, free-standing cuts through the crystal, relaxed in r²SCAN in their shortest repeat, and scaled to each other method's lattice. PBEsol+SOC has spin–orbit coupling. Sizes are nominal. The ballistic conductance counts the open channels at 300 K, and isn't a resistivity. It hasn't been checked against measurements."], "members": [{"member": "0.41 nm, of Ag2", "r²SCAN": 1.01, "PBEsol": 1.04, "RPBE": 0.953, "PBEsol+SOC": 1.04}, {"member": "0.62 nm, of Ag3", "r²SCAN": 0.946, "PBEsol": 0.971, "RPBE": 0.886, "PBEsol+SOC": 0.971}, {"member": "1.23 nm, of Ag6", "r²SCAN": 0.854, "PBEsol": 0.865, "RPBE": 0.812, "PBEsol+SOC": 0.866}, {"member": "1.85 nm, of Ag9", "r²SCAN": 0.866, "PBEsol": 0.882, "RPBE": 0.819, "PBEsol+SOC": 0.881}, {"member": "3.08 nm, of Ag15", "r²SCAN": 0.887, "PBEsol": 0.905, "RPBE": 0.832, "PBEsol+SOC": 0.903}], "agreement": {"margin": 0.03, "all methods": {"on_each_member's_sign": {"agree": 5, "disagree": 0}, "on_each_pair's_order": {"agree": 7, "disagree": 0, "too_close_to_tell": 3}}, "PBEsol against r²SCAN": {"on_each_member's_sign": {"agree": 5, "disagree": 0}, "on_each_pair's_order": {"agree": 8, "disagree": 0, "too_close_to_tell": 2}, "mean_difference": 0.02, "mean_absolute_difference_as_percent_of_the_mean_size": 2.2, "mean_absolute_difference_in_changes_between_members_as_percent_of_their_mean_size": 12.0}, "RPBE against r²SCAN": {"on_each_member's_sign": {"agree": 5, "disagree": 0}, "on_each_pair's_order": {"agree": 7, "disagree": 0, "too_close_to_tell": 3}, "mean_difference": -0.0522, "mean_absolute_difference_as_percent_of_the_mean_size": 5.7, "mean_absolute_difference_in_changes_between_members_as_percent_of_their_mean_size": 11.7}, "PBEsol+SOC against r²SCAN": {"on_each_member's_sign": {"agree": 5, "disagree": 0}, "on_each_pair's_order": {"agree": 8, "disagree": 0, "too_close_to_tell": 2}, "mean_difference": 0.0196, "mean_absolute_difference_as_percent_of_the_mean_size": 2.1, "mean_absolute_difference_in_changes_between_members_as_percent_of_their_mean_size": 11.7}}}, {"quantity": "the ballistic conductance per area along [001], in 1/(fΩ m²)", "methods_and_checks": ["Plane-wave DFT in VASP, for perfect, free-standing cuts through the crystal, relaxed in r²SCAN in their shortest repeat, and scaled to each other method's lattice. PBEsol+SOC has spin–orbit coupling. Sizes are nominal. The ballistic conductance counts the open channels at 300 K, and isn't a resistivity. It hasn't been checked against measurements."], "members": [{"member": "0.41 nm, of Ag2", "r²SCAN": 1.01, "PBEsol": 1.03, "RPBE": 0.957, "PBEsol+SOC": 1.03}, {"member": "0.62 nm, of Ag3", "r²SCAN": 0.918, "PBEsol": 0.933, "RPBE": 0.863, "PBEsol+SOC": 0.932}, {"member": "1.23 nm, of Ag6", "r²SCAN": 0.797, "PBEsol": 0.795, "RPBE": 0.764, "PBEsol+SOC": 0.795}, {"member": "1.85 nm, of Ag9", "r²SCAN": 0.807, "PBEsol": 0.817, "RPBE": 0.765, "PBEsol+SOC": 0.815}, {"member": "3.08 nm, of Ag15", "r²SCAN": 0.823, "PBEsol": 0.841, "RPBE": 0.779, "PBEsol+SOC": 0.84}], "agreement": {"margin": 0.03, "all methods": {"on_each_member's_sign": {"agree": 5, "disagree": 0}, "on_each_pair's_order": {"agree": 7, "disagree": 0, "too_close_to_tell": 3}}, "PBEsol against r²SCAN": {"on_each_member's_sign": {"agree": 5, "disagree": 0}, "on_each_pair's_order": {"agree": 7, "disagree": 0, "too_close_to_tell": 3}, "mean_difference": 0.0122, "mean_absolute_difference_as_percent_of_the_mean_size": 1.5, "mean_absolute_difference_in_changes_between_members_as_percent_of_their_mean_size": 9.7}, "RPBE against r²SCAN": {"on_each_member's_sign": {"agree": 5, "disagree": 0}, "on_each_pair's_order": {"agree": 7, "disagree": 0, "too_close_to_tell": 3}, "mean_difference": -0.0454, "mean_absolute_difference_as_percent_of_the_mean_size": 5.2, "mean_absolute_difference_in_changes_between_members_as_percent_of_their_mean_size": 10.2}, "PBEsol+SOC against r²SCAN": {"on_each_member's_sign": {"agree": 5, "disagree": 0}, "on_each_pair's_order": {"agree": 7, "disagree": 0, "too_close_to_tell": 3}, "mean_difference": 0.0114, "mean_absolute_difference_as_percent_of_the_mean_size": 1.4, "mean_absolute_difference_in_changes_between_members_as_percent_of_their_mean_size": 9.9}}}, {"quantity": "the excess energy over the bulk and any surplus element, for the nominal surface, as a mean of both faces, in J/m²", "methods_and_checks": ["Plane-wave DFT in VASP, for perfect, free-standing cuts through the crystal, relaxed in r²SCAN in their shortest repeat, and scaled to each other method's lattice. PBEsol+SOC has spin–orbit coupling. Sizes are nominal. The ballistic conductance counts the open channels at 300 K, and isn't a resistivity. It hasn't been checked against measurements."], "members": [{"member": "0.41 nm, of Ag2", "r²SCAN": 1.03, "PBEsol": 1.14, "RPBE": 0.65}, {"member": "0.62 nm, of Ag3", "r²SCAN": 1.02, "PBEsol": 1.12, "RPBE": 0.63}, {"member": "1.23 nm, of Ag6", "r²SCAN": 1.0, "PBEsol": 1.1, "RPBE": 0.61}, {"member": "1.85 nm, of Ag9", "r²SCAN": 1.0, "PBEsol": 1.1, "RPBE": 0.61}, {"member": "3.08 nm, of Ag15", "r²SCAN": 1.0, "PBEsol": 1.1, "RPBE": 0.61}], "agreement": {"margin": 0.03, "all methods": {"on_each_member's_sign": {"agree": 5, "disagree": 0}, "on_each_pair's_order": {"agree": 0, "disagree": 0, "too_close_to_tell": 10}}, "PBEsol against r²SCAN": {"on_each_member's_sign": {"agree": 5, "disagree": 0}, "on_each_pair's_order": {"agree": 0, "disagree": 0, "too_close_to_tell": 10}, "mean_difference": 0.102, "mean_absolute_difference_as_percent_of_the_mean_size": 10.1, "mean_absolute_difference_in_changes_between_members_as_percent_of_their_mean_size": null}, "RPBE against r²SCAN": {"on_each_member's_sign": {"agree": 5, "disagree": 0}, "on_each_pair's_order": {"agree": 0, "disagree": 0, "too_close_to_tell": 10}, "mean_difference": -0.388, "mean_absolute_difference_as_percent_of_the_mean_size": 38.4, "mean_absolute_difference_in_changes_between_members_as_percent_of_their_mean_size": null}}}]}